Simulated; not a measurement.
{"formula": "BaSr12", "space_group": "I4/m", "property": "magnetic ground state among collinear orders", "method": {"name": "r²SCAN", "program": "dft", "known_error": "On metals with no moment on V to Ni or in an f shell in our tests, it told rightly whether a magnet has a net moment or is an antiferromagnet in 4 of 7, gave moments to 7 of 18 that have no magnetic order, and made weak magnets' moments several times too large. Its competing phases and elements may have used any of our builds. Put on one zero, their energies agreed within 0.13 meV per atom in nine of ten, but about one magnetic run in fifty ended in another state."}, "notes": ["The moments are spins alone, and a site's is that within a sphere whose radius is about 0.4 of its atom's shortest bond.", "A label such as Sr1 counts that element's sites, in the structure's order."], "caution": "Some of these results are doubtful; see the notes after them.", "structure": {"cell": {"a": 15.739, "c": 6.097}, "sites": [["Ba", "2a", 0, 0, 0], ["Sr", "8h", 0.0754, 0.3842, 0], ["Sr", "8h", 0.1554, 0.7677, 0], ["Sr", "8h", 0.305, 0.5376, 0]], "relaxed_in": "r²SCAN", "starting_structure": "a guess, made by putting other elements into another crystal's structure, and relaxing or resizing it with learned potentials"}, "values": {"magnetic_order": "ferromagnetic", "kind_of_order_is_decided_in_this_method": true, "net_moment_μB_per_formula_unit": 2.46, "magnetisation_T": 0.038, "site_moments_μB": {"Ba": 0.03, "Sr1": 0.07, "Sr2": 0.06, "Sr3": 0.05}, "spin_polarisation_at_fermi_level_percent": -8, "list_of_orders": [{"order": "parallel spins", "energy_meV_per_magnetic_atom": 0}, {"order": "no moments", "energy_meV_per_magnetic_atom": 8.9}]}, "ground_state": {"method": "r²SCAN", "program": "dft", "energy_above_hull_meV_per_atom": 10}, "notes_on_the_results": {"notes": ["By their coarse meshes of k-points, the list's energies can be several meV off.", "The polarisation is averaged over about 0.1 eV, and is negative since it favours the minority spin.", "DFT often gives a metal weak moments that the real one lacks, so this one's may not be real.", "This is the lowest state found from eight collinear starts. The list's distances and energies, per Sr, are from rougher runs with fewer k-points, on the structure to which parallel spins first relaxed. With the two compared states relaxed and with the full k-points, the best other state lies 8.4 meV per Sr higher. Most of the moment lies outside the spheres of the atoms that count as magnetic, so these energies aren't couplings between those atoms' spins."]}}